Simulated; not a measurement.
{"material": "P4/mmm TiAl(101) on C2/c CaAl₄O₇(110)", "family": "metals on semiconductors and insulators", "design": {"substrate": "CaAl4O7", "film": "TiAl", "fit": 1}, "method": "One abrupt interface between two stoichiometric slabs in vacuum, at 0 K, with the film strained to the substrate. Indices are on the axes of each space group's standard setting. Each crystal was relaxed beforehand in r²SCAN+rVV10 in VASP. The learned potential PET-MAD ranked its faces and endings, and with D3 chose the arrangement, and but for magnetic metals and some other magnets set the film's thinning and inner displacements and each slab's far face, which DFT holds as they are. r²SCAN+rVV10 in our DFT code (PAW, 480 eV, dipole correction) relaxed up to 6 Å on each side of the interface, and the same atoms of each slab alone, for up to three pairs of endings. The values are those of the pair with the highest work of separation less the cost of its two cuts, which is the potential's less what the bare slabs gain in DFT. Band edges are those of the unstrained bulk crystals in HSE06, plus any spin–orbit shift from r²SCAN in VASP, lined up by the atoms' potentials in each slab's middle, and followed to the interface along any field there.", "check_against_measurements": {"summary": "The barriers were compared with published measurements on 249 pairs, whatever face was measured and with a pair's two barriers related by its measured gap, and were 0.45 eV off for electrons and 0.53 for holes (root mean square), with the largest misses on wide gaps. Their differences between two substrates under one metal beat predicting none, though for electrons only narrowly without the gaps of over 5 eV, but those between two metals on one substrate didn't: they were 0.44 eV off against 0.38, though 70% of those measured at 0.2 eV or more had the right sign. The works were compared with those of 62 pairs, mostly from liquid drops on ceramics or glass and then raised by 28% (the median by which the solid metals' calculated surface energies exceed their liquids' measured surface tensions), and were 0.76 J/m² too high on average, most of all on nitrides, SiC and diamond, and their differences were worse than predicting none (1.04 against 0.54 J/m²). The dipole is unchecked. Where two metals' barriers were calculated to differ by 0.65 eV or more, the measured difference was typically a third of that, so a ranking of metals is the calculation's, and may not hold in real contacts. The 25 electron barriers that were calculated at 0.6 eV or less, with 1.5 eV or more for holes, were 0.5 eV too low on average. About a fifth of the library was added after this comparison: most of its magnets, ordered alloys and semimetals, every crystal of over 24 atoms, and those with Pr, Nd or a noble gas. Eleven electron barriers with those metals, seven of them Cr's, were then 0.77 eV off, or 0.43 without Cr on BN, which was 2.2 eV too low. Three more were stopped unfinished.", "properties": {"electron barrier": {"bar": "missed, with an error in a change of substrate of 0.63 eV, against a bar of 0.40 and 1.31 for predicting no change", "least_change_taken_as_resolved": "0.65 eV"}, "hole barrier": {"bar": "missed, with an error in a change of substrate of 0.80 eV, against a bar of 0.40 and 1.71 for predicting no change", "least_change_taken_as_resolved": "0.8 eV"}}, "failed": {"a barrier's change between two metals on one substrate": "an error of 0.44 eV, against a bar of 0.40 and 0.38 for predicting no change", "work of separation": "an error in a change of 1.04 J/m², against a bar of 0.45 and 0.54 for predicting no change"}}, "known_limit": "Against measurements of liquid metals on crystals with a gap, this method's works of separation did worse than predicting no change. They are those of ideal, clean faces, and can be many times the measured ones, above all on diamond, SiC and nitrides.", "warnings": ["Nothing tests how far the two crystals would react in time, or whether this interface could be grown. Other faces, endings or oxygen contents can give very different values."], "substrate": {"formula": "CaAl4O7", "space_group": "C2/c", "lattice_lengths_A": [12.825, 8.862, 5.441], "face": "(110)", "cells_in_the_ending": 1, "outer_planes_before_relaxing": "AlO, O₂ at 0.6 Å, Ca at 0.9 Å, AlO at 1.3 Å", "on_the_relaxed_bare_face": "each element's outermost atom lies at a depth of 0.0 Å for O, 0.5 Å for Al and 1.0 Å for Ca", "hse06_gap_eV": 5.88, "r2scan_rvv10_gap_without_spin_orbit_coupling_eV": 4.73, "spin_orbit_coupling_included": false, "bare_ionisation_energy_eV": 7.37, "bare_electron_affinity_eV": 1.49}, "film": {"formula": "TiAl", "space_group": "P4/mmm", "lattice_lengths_A": [2.806, 2.806, 4.061], "face": "(101)", "cells_in_the_ending": 1, "outer_planes_before_relaxing": "TiAl, TiAl at 2.3 Å", "on_the_relaxed_bare_face": "each element's outermost atom lies at a depth of 0.0 Å for Al and 0.1 Å for Ti", "note": "The lattice lengths are the unstrained crystal's, and the bare levels the strained film's.", "bare_work_function_eV": 4.35}, "fit": "3 cells of TiAl(101) on 1 of CaAl₄O₇(110), with [1-1-1] along [001], in 41.2 Å² and 102 atoms; the film is strained by +4.3% and −5.0% in the plane and +0.1% along its normal", "values": {"electron_barrier_eV": 1.57, "hole_barrier_eV": 4.31, "work_of_separation_J_per_m2": 1.96, "shortest_distance_across_A": 1.89, "interface_dipole_eV": 1.29}, "standard_errors": {}, "definitions": {"electron_barrier_eV": "The substrate's conduction edge less the Fermi level.", "hole_barrier_eV": "The Fermi level less the substrate's valence edge.", "work_of_separation_J_per_m2": "The energy to part the interface into two relaxed slabs, with the film still strained.", "shortest_distance_across_A": "The shortest distance between an atom of the substrate and one of the film.", "interface_dipole_eV": "How far joining raises the film's levels against the substrate's, from where a common vacuum level puts them."}, "search": ["the learned potential PET-MAD, with D3's dispersion, relaxed 32 placings, and has a work of separation of 2.05 J/m² for this one", "CaAl₄O₇ ends, before relaxing and in one cell of its face, in AlO, O₂ at 0.6 Å, Ca at 0.9 Å, AlO at 1.3 Å", "TiAl ends, before relaxing and in one cell of its face, in TiAl, TiAl at 2.3 Å", "TiAl's (101) is (111) on the fcc-like axes that are often used for it"], "other_endings": [], "bonding": "shortest distance across 1.89 Å (Ti–O, the film's atom first); contacts within 1.17 times their covalent radii and 0.7 Å of both atoms' shortest: Ti–O 4.9 per nm² at 1.89–2.10 Å, Al–Al 2.4 per nm² at 2.53 Å, Ti–Al 2.4 per nm² at 2.75 Å, Ti–Ca 2.4 per nm² at 3.40 Å", "structure": {"cell_A": [[5.441, 0.0, 0.0], [-1.839, 7.574, 0.0], [0.0, 0.0, 46.08]], "symbols": "O Al O O Ca Al O Al O O Al O O Al O O Al O Al Ca O O Al O O Al O O Ca Al O Al O O Al O O Al O O Al O Al Ca O O Al O O Al O O Ca Al O Al O O Al O O Al O O Al O Al Ca O O Al O Ti Al Ti Al Ti Al Ti Al Ti Al Ti Al Ti Al Ti Al Ti Al Ti Al Ti Al Ti Al Ti Al Ti Al Ti Al", "substrate_atoms": 72, "positions_from_the_learned_potential_A": [[2.7, 5.92, 7.09], [4.14, 5.22, 7.57], [2.1, 1.91, 7.71], [-0.08, 6.34, 7.84], [0.38, 0.71, 8.04], [1.55, 6.05, 8.4], [4.19, 3.77, 8.48], [2.57, 2.98, 8.92], [1.46, 4.41, 9.18], [2.26, 7.3, 9.36], [-0.07, 3.7, 9.84], [0.31, 2.02, 10.07], [3.05, 2.38, 10.52], [3.61, 0.71, 10.7], [-0.59, 4.67, 11.16], [0.2, 7.55, 11.24], [0.88, 1.3, 11.56], [4.75, 0.56, 12.07], [0.09, 5.97, 12.07], [3.12, 3.78, 12.48], [1.7, 5.65, 12.66], [1.4, 2.27, 12.88], [2.81, 6.86, 13.31], [-1.02, 6.2, 13.42], [4.54, 3.36, 14.31], [0.72, 2.71, 14.42], [2.13, 7.29, 14.85], [1.82, 3.91, 15.07], [0.4, 5.78, 15.25], [3.44, 3.6, 15.66], [0.61, 1.42, 15.66], [4.48, 0.69, 16.17], [3.33, 2.01, 16.48], [4.12, 4.92, 16.56], [1.76, 1.3, 17.02], [0.4, 7.2, 17.22], [3.12, 7.54, 17.7], [3.6, 5.87, 17.9], [1.25, 2.25, 18.36], [2.04, 5.16, 18.44], [0.88, 6.48, 18.75], [-0.68, 5.75, 19.26], [1.93, 3.57, 19.26], [4.96, 1.39, 19.67], [3.54, 3.26, 19.85], [1.4, 7.46, 20.07], [-0.79, 4.47, 20.5], [0.82, 3.81, 20.61], [0.94, 0.97, 21.5], [2.55, 0.32, 21.61], [3.97, 4.9, 22.03], [3.66, 1.52, 22.26], [2.24, 3.39, 22.44], [-0.16, 1.22, 22.84], [0.63, 6.62, 22.88], [-0.95, 5.88, 23.34], [3.35, 7.21, 23.7], [0.5, 2.53, 23.74], [1.78, 6.51, 24.22], [2.26, 4.85, 24.5], [-0.51, 5.12, 24.86], [-0.03, 3.45, 25.08], [1.23, 7.43, 25.59], [3.85, 2.75, 25.69], [2.74, 4.12, 26.02], [1.15, 3.39, 26.42], [3.74, 1.16, 26.51], [-0.57, 6.57, 26.68], [-0.03, 0.86, 26.84], [3.42, 4.95, 27.4], [0.93, 2.1, 27.61], [2.55, 1.36, 27.86], [3.66, 1.3, 38.89], [3.34, 6.41, 38.99], [-0.69, 7.31, 36.62], [2.03, 7.29, 36.64], [5.25, 0.64, 34.33], [2.53, 0.64, 34.33], [3.92, 1.52, 32.04], [3.61, 6.55, 32.03], [-0.34, 7.48, 29.85], [2.39, 7.4, 29.84], [0.62, 6.35, 38.89], [2.13, 3.89, 38.99], [3.55, 4.79, 36.62], [0.83, 4.77, 36.64], [2.21, 5.69, 34.33], [-0.51, 5.69, 34.33], [0.88, 6.61, 32.11], [2.38, 4.1, 31.96], [3.71, 4.97, 29.26], [1.0, 5.03, 29.71], [-0.58, 3.83, 38.89], [0.93, 1.36, 38.99], [2.35, 2.26, 36.62], [-0.37, 2.24, 36.64], [1.01, 3.16, 34.33], [3.73, 3.16, 34.33], [-0.34, 4.1, 32.02], [1.2, 1.55, 32.06], [2.6, 2.43, 29.76], [-0.14, 2.49, 29.89]], "relaxed_positions_A": [[2.7, 5.92, 7.09], [4.14, 5.22, 7.57], [2.1, 1.91, 7.71], [-0.08, 6.34, 7.84], [0.38, 0.71, 8.04], [1.55, 6.05, 8.4], [4.19, 3.77, 8.48], [2.57, 2.98, 8.92], [1.46, 4.41, 9.18], [2.26, 7.3, 9.36], [-0.07, 3.7, 9.84], [0.31, 2.02, 10.07], [3.05, 2.38, 10.52], [3.61, 0.71, 10.7], [-0.59, 4.67, 11.16], [0.2, 7.55, 11.24], [0.88, 1.3, 11.56], [4.75, 0.56, 12.07], [0.09, 5.97, 12.07], [3.12, 3.78, 12.48], [1.7, 5.65, 12.66], [1.4, 2.27, 12.88], [2.81, 6.86, 13.31], [-1.02, 6.2, 13.42], [4.54, 3.36, 14.31], [0.72, 2.71, 14.42], [2.13, 7.29, 14.85], [1.82, 3.91, 15.07], [0.4, 5.78, 15.25], [3.44, 3.6, 15.66], [0.61, 1.42, 15.66], [4.48, 0.69, 16.17], [3.33, 2.01, 16.48], [4.12, 4.92, 16.56], [1.76, 1.3, 17.02], [0.4, 7.2, 17.22], [3.12, 7.54, 17.7], [3.6, 5.87, 17.9], [1.25, 2.25, 18.36], [2.04, 5.16, 18.44], [0.88, 6.48, 18.75], [-0.68, 5.75, 19.26], [1.93, 3.57, 19.26], [4.96, 1.39, 19.67], [3.54, 3.26, 19.85], [1.4, 7.46, 20.07], [-0.79, 4.47, 20.5], [0.82, 3.81, 20.61], [0.94, 0.97, 21.5], [2.55, 0.32, 21.61], [3.97, 4.9, 22.03], [3.66, 1.52, 22.26], [2.24, 3.39, 22.44], [-0.17, 1.22, 22.85], [0.61, 6.61, 22.86], [-0.97, 5.88, 23.35], [3.33, 7.21, 23.68], [0.51, 2.56, 23.71], [1.75, 6.49, 24.23], [2.32, 4.86, 24.47], [-0.43, 5.15, 24.85], [-0.04, 3.46, 25.07], [1.23, 7.42, 25.6], [3.83, 2.75, 25.61], [2.72, 4.09, 26.0], [1.13, 3.39, 26.4], [3.75, 1.17, 26.47], [-0.58, 6.57, 26.7], [-0.01, 0.88, 26.75], [3.47, 4.89, 27.37], [0.91, 2.1, 27.61], [2.59, 1.46, 27.82], [3.69, 1.27, 38.98], [3.36, 6.37, 39.08], [-0.66, 7.27, 36.71], [2.06, 7.25, 36.73], [5.28, 0.6, 34.42], [2.56, 0.6, 34.42], [3.98, 1.47, 32.09], [3.66, 6.51, 32.11], [-0.3, 7.42, 29.99], [2.45, 7.33, 29.91], [0.65, 6.32, 38.98], [2.16, 3.85, 39.08], [3.58, 4.75, 36.71], [0.85, 4.73, 36.73], [2.24, 5.65, 34.42], [-0.48, 5.65, 34.42], [0.92, 6.56, 32.21], [2.41, 4.03, 32.01], [3.76, 4.88, 29.24], [1.05, 4.96, 29.79], [-0.55, 3.79, 38.98], [0.96, 1.32, 39.08], [2.38, 2.22, 36.71], [-0.35, 2.2, 36.73], [1.04, 3.12, 34.42], [3.76, 3.12, 34.42], [-0.31, 4.04, 32.09], [1.26, 1.52, 32.12], [2.67, 2.38, 29.7], [-0.07, 2.43, 29.93]], "largest_force_eV_per_A": 0.036}, "run_times": ["structure search with the learned potential PET-MAD and D3 (102 atoms): 215 s on 16 vCPUs (AMD EPYC).", "r²SCAN+rVV10 potentials and edges of a bulk crystal in our DFT code (24 atoms): 5 s on 16 vCPUs (AMD EPYC).", "HSE06 band edges of a bulk crystal in our DFT code (24 atoms): 12 s on 16 vCPUs (AMD EPYC).", "r²SCAN+rVV10 relaxation of a slab in our DFT code, 3 runs (30 to 102 atoms): 46 to 279 s each on 16 vCPUs (AMD EPYC, Intel Xeon).", "r²SCAN+rVV10 single point of a slab in our DFT code, 3 runs (30 to 102 atoms): 33 to 155 s each on 16 vCPUs (Intel Xeon)."]}